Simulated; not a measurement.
{"property": "local vibrational modes of a defect", "host": "4H-SiC", "formula": "SiC", "defect": "an interstitial N paired with an interstitial O", "symbol": "N_i–O_i", "charge": "+1", "space_group_of_the_host": "P6_3mc", "series": ["Local modes of an interstitial N paired with another defect, in 4H-SiC", "Local modes of N_i–O_i in 4H-SiC, by charge", "Local modes of N_i–O_i(+1) across hosts"], "method": "Every value is calculated by DFT, and not measured, in the plane-wave PAW program VASP 6.6.1, and is in the meta-GGA r²SCAN unless it's under another method's name. The cell has 96 sites, on the lattice of r²SCAN in our DFT code, with one mean-value k-point, a cutoff of 500 eV and the PAW files C_GW_new, N_GW_new, O_GW_new and Si. Its charge has a uniform background, and its forces no correction for that. Each run began with a rough one in PBEsol, from neutral atoms, whose mismatch in charge can set off a BRMIX warning there. The form and spin that it starts from were the lowest at this charge in HSE06, in a search of many sites, shapes and spins in our DFT code, on an earlier build, in which this charge is stable for some Fermi levels. That leaves out states whose carrier spreads into the host's bands. Such a search misses a lower form in about 4% of cases. r²SCAN relaxed that start, and moved each light atom (N#1 and O#2) by ±0.02 Å along three axes. The other force constants began as the perfect supercell's in r²SCAN, with guessed springs for new bonds. Those that a local mode needs were then calculated, by further moves along it, until at least 95% of it lay along calculated moves. That analysis is by our own code. To compare methods, the screened hybrid HSE06 and the GGAs PBEsol and RPBE were each set to relax the defect in that cell, and to move it there along the highest of those modes, up to three (only the highest of a degenerate set), allowing for a small change in their shape. All keep that one lattice. Each method's own would change its values. There is no dispersion term, spin–orbit coupling, temperature or zero-point expansion of the lattice.", "lab_check": "For modes of heavier atoms, r²SCAN passed a check against 45 measured lines in semiconductors, with none in an oxide. It found no mode for one. Its harmonic values of the rest were 2.0% off on average and 9% at worst, and its changes between defects in one host were 8% off, with the right sign in 269 of the 270 that were over 3%. HSE06 was about 2% off, and PBEsol and RPBE 3 to 4% too low. Over both H and heavier atoms, 45 isotope shifts were 4.6% off. Most of the measured lines were read in abstracts, reviews and tables, and no mode in a gap of the host's bands was among them.", "known_error": "In 95 defects in oxides, nitrides and other crystals with wide gaps, a cell of about twice this size changed local modes by 0.5% on average and 2.6% at most, but for one that relaxed otherwise. A 2×2×2 k-mesh changed those of about 120 defects by 0.2% on average and 3% at most. Harder PAW files at 950 eV changed 115 defects' modes by 0.5% on average and 7% at most. Moving every atom changed three defects' by at most 0.2%. A mode near a band's edge can count as local in one cell and not in another, and one can be missed if it's weakly localised, above all in a gap, or if it lies mostly on a displaced neighbour. Under 1,000 cm⁻¹ HSE06's values, which come from its forces, are now and then rough. ", "definitions": "A local mode here lies outside the perfect crystal's phonon bands (over 1% above their top, or in a gap and 2.5% clear of them), and has at least 30% of its kinetic energy on the light atoms and their neighbours. The defect's other atoms may have modes of their own, which are given apart, and only where they were calculated and lie over 2% above the bands. The point group is that of the atoms within about 3 Å of the defect, to 0.05 Å. Modes that it makes degenerate are given as one, at their mean, since the cell's shape and its k-points can split them, and can lower the point group too. Wavenumbers are harmonic unless they're called anharmonic, and are for each element's commonest isotope. Whether a mode shows in infrared absorption or Raman scattering isn't calculated. A light atom's force constants and own wavenumbers are with every other atom held, along its three principal axes, and aren't lines of a spectrum. Its quartiles are those of the wavenumbers among which its kinetic energy along that axis is shared once all atoms move. Inside the host's bands these are rough, since they rest mostly on the perfect crystal's force constants, and are no sharp lines. A small v is a vacancy.", "structure_in_r²SCAN": {"shape": "One N lies between the sites, with 2 C at 1.44 to 1.49 Å and 1 Si at 1.63 Å. One O lies 0.87 Å from a 4-fold site of C, with 1 C at 1.45 Å and 2 Si at 1.68 to 1.73 Å. Those two atoms are 2.12 Å apart. Of the host's other atoms, these have drawn apart: Si–C from 1.90 to 2.70 Å and Si–C from 1.89 to 2.88 Å.", "point_group": "Cs", "atoms_Å": {"N#1": "0.000 0.000 0.000", "O#2": "0.010 0.558 -2.047", "C#3": "0.006 -0.471 1.359", "C#4": "0.008 1.269 -0.783", "Si#5": "0.009 -0.997 -1.294", "Si#6": "0.011 1.052 -3.651", "C#7": "-1.623 -1.677 -1.534", "C#8": "1.641 -1.676 -1.532"}, "largest_force_left_eV/Å": 0.008}, "electrons_in_r²SCAN": {"net_spin_μB": 0, "least_gap_within_one_spin_at_the_k_point_eV": 2.24, "energies_of_other_net_spins_above_it_unrelaxed_eV": {"2 μB": 2.29}}, "top_of_the_host's_phonon_bands_in_r²SCAN": "956 cm⁻¹, from the force constants of a perfect cell of 160 sites. Those lack the long-range field of the longest longitudinal optical waves, which may lie higher, or in a gap. Without that field a gap among the optical bands can also close, and a mode in it then isn't listed.", "local_modes": [{"r²SCAN_wavenumber_cm⁻¹": 1336, "degeneracy": 1, "lies": "40% above the host's phonon bands", "shares_of_its_kinetic_energy": {"N#1": 0.73, "C#3": 0.17, "Si#5": 0.06, "O#2": 0.04}, "moves_for_a_longest_of_1": {"N#1": "0.00 -0.14 -0.99", "O#2": "0.00 -0.09 0.20", "C#3": "0.00 -0.10 0.50", "C#4": "0.00 0.02 0.09", "Si#5": "0.00 0.13 0.15"}, "changes_of_bonds_with_those_moves": {"N#1–C#3": 1.4, "N#1–C#4": -0.44, "N#1–Si#5": -1.06, "O#2–Si#6": 0.26, "O#2–Si#5": -0.23}, "direction_of_N#1's_move": "8° from the c axis", "isotopes_in_r²SCAN": [{"change": "¹⁵N in place of ¹⁴N at N#1", "wavenumber_cm⁻¹": 1303, "shift_cm⁻¹": -32.5}, {"change": "¹⁸O in place of ¹⁶O at O#2", "wavenumber_cm⁻¹": 1333, "shift_cm⁻¹": -2.7}, {"change": "¹³C in place of ¹²C at C#3", "wavenumber_cm⁻¹": 1327, "shift_cm⁻¹": -8.2}], "by_method_cm⁻¹": {"r²SCAN": 1336, "HSE06": 1360, "PBEsol": 1308, "RPBE": 1313}, "methods'_range_as_%_of_their_mean": 3.9}, {"r²SCAN_wavenumber_cm⁻¹": 1109, "degeneracy": 1, "lies": "16% above the host's phonon bands", "shares_of_its_kinetic_energy": {"C#4": 0.44, "O#2": 0.26, "N#1": 0.2, "C#3": 0.02, "Si#5": 0.02}, "moves_for_a_longest_of_1": {"N#1": "0.00 -0.63 -0.01", "O#2": "0.00 -0.18 -0.64", "C#3": "0.00 0.19 -0.10", "C#4": "-0.02 0.92 0.40", "Si#5": "0.00 0.02 0.14", "Si#6": "0.00 -0.02 0.08"}, "changes_of_bonds_with_those_moves": {"N#1–C#3": -0.35, "N#1–C#4": 1.1, "N#1–Si#5": -0.52, "O#2–C#4": 1.44, "O#2–Si#6": -0.64, "O#2–Si#5": 0.16}, "direction_of_O#2's_move": "15° from the c axis", "isotopes_in_r²SCAN": [{"change": "¹⁵N in place of ¹⁴N at N#1", "wavenumber_cm⁻¹": 1102, "shift_cm⁻¹": -6.7}, {"change": "¹⁸O in place of ¹⁶O at O#2", "wavenumber_cm⁻¹": 1096, "shift_cm⁻¹": -13.2}, {"change": "¹³C in place of ¹²C at C#4", "wavenumber_cm⁻¹": 1091, "shift_cm⁻¹": -17.7}], "by_method_cm⁻¹": {"r²SCAN": 1109, "HSE06": 1154, "PBEsol": 1099, "RPBE": 1089}, "methods'_range_as_%_of_their_mean": 5.8}, {"r²SCAN_wavenumber_cm⁻¹": 1019, "degeneracy": 1, "lies": "7% above the host's phonon bands", "motion": "It's shared by N#1 and O#2.", "shares_of_its_kinetic_energy": {"O#2": 0.34, "N#1": 0.22, "C#3": 0.15, "C#4": 0.12, "Si#5": 0.05, "Si#6": 0.02}, "moves_for_a_longest_of_1": {"N#1": "0.00 -0.86 0.13", "O#2": "0.00 -0.15 0.99", "C#3": "0.01 0.46 -0.61", "C#4": "0.00 0.36 -0.60", "Si#5": "-0.01 0.26 0.12", "Si#6": "0.00 0.11 -0.16", "C#7": "-0.07 -0.06 0.11", "C#8": "0.11 -0.08 0.11"}, "changes_of_bonds_with_those_moves": {"N#1–C#3": -1.13, "N#1–C#4": 1.43, "N#1–Si#5": -0.67, "O#2–C#4": -1.13, "O#2–Si#6": 1.17, "O#2–Si#5": -0.75}, "direction_of_O#2's_move": "9° from the c axis", "isotopes_in_r²SCAN": [{"change": "¹⁵N in place of ¹⁴N at N#1", "wavenumber_cm⁻¹": 1012, "shift_cm⁻¹": -7.7}, {"change": "¹⁸O in place of ¹⁶O at O#2", "wavenumber_cm⁻¹": 1002, "shift_cm⁻¹": -17.5}], "by_method_cm⁻¹": {"r²SCAN": 1019, "HSE06": 1054, "PBEsol": 1014, "RPBE": 1006}, "methods'_range_as_%_of_their_mean": 4.7}, {"r²SCAN_wavenumber_cm⁻¹": 974, "degeneracy": 1, "lies": "2% above the host's phonon bands, but so near them that the longest longitudinal optical waves, which the cell lacks, may reach it", "shares_of_its_kinetic_energy": {"C#4": 0.17, "C#7": 0.16, "O#2": 0.16, "Si#5": 0.14, "C#8": 0.14, "Si#6": 0.03, "N#1": 0.03, "C#3": 0.03}, "moves_for_a_longest_of_1": {"N#1": "0.00 0.39 0.10", "O#2": "0.00 -0.56 0.64", "C#3": "0.01 -0.35 0.19", "C#4": "-0.06 0.97 0.23", "Si#5": "-0.02 -0.46 -0.39", "Si#6": "0.00 0.14 -0.26", "C#7": "0.80 0.58 -0.04", "C#8": "-0.73 0.55 -0.03"}, "changes_of_bonds_with_those_moves": {"N#1–C#3": 0.34, "N#1–C#4": 0.42, "N#1–Si#5": 0.9, "O#2–C#4": 0.39, "O#2–Si#6": 1.07, "O#2–Si#5": -0.54}, "isotopes_in_r²SCAN": [{"change": "¹⁵N in place of ¹⁴N at N#1", "wavenumber_cm⁻¹": 972, "shift_cm⁻¹": -1.2}, {"change": "¹⁸O in place of ¹⁶O at O#2", "no_value": "It then mixes with other modes, or no longer counts as local."}]}, {"r²SCAN_wavenumber_cm⁻¹": 655, "degeneracy": 1, "lies": "in the gap between the host's phonon bands, from 627 to 740 cm⁻¹", "shares_of_its_kinetic_energy": {"O#2": 0.29, "Si#5": 0.23, "C#4": 0.05, "Si#6": 0.03, "C#3": 0.02}, "moves_for_a_longest_of_1": {"N#1": "0.00 0.00 -0.23", "O#2": "-0.01 0.97 0.26", "C#3": "0.00 0.03 -0.32", "C#4": "0.00 0.24 0.44", "Si#5": "0.00 -0.64 0.23", "Si#6": "0.00 -0.05 -0.24", "C#7": "-0.16 -0.05 -0.03", "C#8": "0.16 -0.05 -0.04"}, "changes_of_bonds_with_those_moves": {"N#1–C#4": -0.15, "O#2–C#4": -0.2, "O#2–Si#6": 0.18, "O#2–Si#5": 1.43}, "direction_of_O#2's_move": "75° from the c axis", "isotopes_in_r²SCAN": [{"change": "¹⁸O in place of ¹⁶O at O#2", "wavenumber_cm⁻¹": 644, "shift_cm⁻¹": -10.3}, {"change": "³⁰Si in place of ²⁸Si at Si#5", "wavenumber_cm⁻¹": 650, "shift_cm⁻¹": -5.0}]}], "modes_above_the_bands_on_the_defect's_other_atoms": [{"r²SCAN_wavenumber_cm⁻¹": 997, "atom_with_the_largest_share": "C (31%), 2.8 Å from the nearest light atom, with Si at 1.78 Å, Si at 1.86 Å, Si at 1.87 Å and Si at 1.90 Å"}], "light_atoms_in_r²SCAN": [{"atom": "N#1", "neighbours_Å": {"C#3": 1.439, "C#4": 1.491, "Si#5": 1.633}, "principal_axes": [{"axis": "0.00 0.19 0.98", "force_constant_eV/Å²": 71.2, "own_wavenumber_cm⁻¹": 1176, "quartiles_cm⁻¹": [910, 1340, 1340]}, {"axis": "0.00 0.98 -0.19", "force_constant_eV/Å²": 36.6, "own_wavenumber_cm⁻¹": 843, "quartiles_cm⁻¹": [510, 910, 1020]}, {"axis": "1.00 0.00 0.00", "force_constant_eV/Å²": 1.52, "own_wavenumber_cm⁻¹": 172, "quartiles_cm⁻¹": [50, 50, 50]}]}, {"atom": "O#2", "neighbours_Å": {"C#4": 1.451, "Si#6": 1.678, "Si#5": 1.728}, "principal_axes": [{"axis": "0.00 -0.17 0.98", "force_constant_eV/Å²": 53.9, "own_wavenumber_cm⁻¹": 957, "quartiles_cm⁻¹": [900, 1020, 1110]}, {"axis": "0.00 0.98 0.17", "force_constant_eV/Å²": 26.4, "own_wavenumber_cm⁻¹": 670, "quartiles_cm⁻¹": [420, 650, 780]}, {"axis": "1.00 0.00 0.00", "force_constant_eV/Å²": 5.24, "own_wavenumber_cm⁻¹": 298, "quartiles_cm⁻¹": [230, 230, 310]}]}], "bonds_by_method_Å": {"mean from N#1 to C#3 and C#4": {"r²SCAN": 1.465, "HSE06": 1.458, "PBEsol": 1.458, "RPBE": 1.465}, "O#2–C#4": {"r²SCAN": 1.451, "HSE06": 1.437, "PBEsol": 1.443, "RPBE": 1.454}}, "host_crystal": {"primitive_cell_Å": ["3.0779 0.0000 0.0000", "-1.5390 2.6655 0.0000", "0.0000 0.0000 10.0772"], "supercell_matrices": {"96 sites": [[4, 2, 0], [-2, 2, 0], [1, 2, 1]]}}, "run_times": ["r²SCAN relaxation, force constants and local modes, in VASP, in the small cell (98 atoms): 4,354 s on 16 vCPUs (AMD EPYC).", "HSE06 relaxation and displacements, in VASP, in the small cell (98 atoms): 1,349 s on 32 vCPUs (AMD EPYC).", "PBEsol relaxation and displacements, in VASP, in the small cell (98 atoms): 394 s on 16 vCPUs (AMD EPYC).", "RPBE relaxation and displacements, in VASP, in the small cell (98 atoms): 260 s on 16 vCPUs (AMD EPYC).", "r²SCAN single point at another spin, in VASP, in the small cell (98 atoms): 186 s on 16 vCPUs (AMD EPYC)."]}